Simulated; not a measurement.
{"subject": "Diffusion of F along the coincidence interface of Rh(111) with Si-terminated 3C-SiC(111)", "series": ["Solutes and the host's own atoms diffusing along the coincidence interface of Rh(111) with Si-terminated 3C-SiC(111), in which the moving element changes", "Diffusion of F along interfaces of Rh (fcc), in which the liner or cap changes"], "method": "Plane-wave PAW r²SCAN, at a cutoff of 570 eV, with no spin–orbit coupling, zero-point energy, tunnelling or entropy. The periodic cell has 156 sites and one defect, 9.3 Å from its images. Its size is fixed, as are the atoms at its second interface, 15.2 Å away through the Rh and 10.2 Å on the other side. The perfect crystal's cell has 108 sites, and meshes that are about as dense. A learned potential proposed the defect's forms and the hops between them, some of several atoms at once, from 4.5 Å into the Rh, where heights are negative, to 1.0 Å beyond the interface. The guest wasn't tried on the sites of the SiC or inside that, where it may lie lower. An optimiser of ours then relaxed on r²SCAN's forces the forms that might be lowest, and the forms and saddles of the lowest routes, aiming at 0.03 eV/Å, on 6 k-points and with a Gaussian smearing of 0.25 eV. Those runs had no spin. It passed by those of the host's hops that the potential, corrected by the case's DFT results, put about 0.3 eV or more under their route's top. Hops in which atoms pass from site to site in a ring round the cell were left out. Each relaxed hop was traced from end to end, in steps that move no atom by more than about 1 Å, so a short one may have no points but its ends and its top. No frequencies were calculated. Each energy is a single point on 33 k-points, with a search for lower electronic states, extrapolated from a smearing of 0.15 eV. There the program solves a few k-points and interpolates to the rest, and the search's trials take a coarser mesh. The other methods are such single points on r²SCAN's deciding structures, on 33 k-points, scaled to their own volume of Rh: PBEsol (510 eV, lengths × 0.9943) and RPBE (510 eV, lengths × 1.0142). Lengths, charges and moments are r²SCAN's. A route is a chain of hops that carries F on without end, at least partly along the named direction, and its migration barrier is its highest point over that defect's lowest form. A guest and its vacancy or extra atom travel together, within about half the cell's width, so routes on which they part are left out. Each activation energy counts from the lowest state in its own cell, so where the interface binds the mover it can have a higher one than the crystal and still carry more. An activation energy adds the cost of forming that defect from the lowest state of F in the same cell, with the host's atoms taken from or given to the perfect crystal.", "known_errors": "In random cases without a gap, a second search, twice as hard and on another potential, changed the easiest direction's value by 0.03 eV on average (2% of the mean value), and by over 0.1 eV in 4 of 32, and the other direction's by 0.02 eV on average (1% of the mean value), and by over 0.1 eV in 3 of 32. In tests, mostly of metals' grain boundaries, a new search in a cell of about twice the area changed the easiest direction's value by 0.15 eV on average (8% of the mean value), and by over 0.1 eV in 7 of 12, and the other direction's by 0.13 eV on average (6% of the mean value), and by over 0.1 eV in 3 of 11. One ordered boundary or interface at 0 K isn't a real one, which is more disordered and has many routes.", "lab_check": "This sort missed its lab check, of activation energies along wires' interfaces. Differences between liners or caps were off by 0.39 eV, or 128% of their measured size. Real liners and caps are often amorphous, and ours are crystals.", "clean_interface": {"method": "r²SCAN", "surface_cells_of_wire_and_partner": [4, 3], "angle_between_their_shortest_lattice_vectors_deg": 30.0, "wire_strain_percent": 0, "partner_principal_strains_percent": [0.7, 0.7], "wire_thickness_A": 15.2, "partner_thickness_A": 10.2, "wire_atoms_in_a_full_layer": 12, "wire_atoms_added_at_the_interface": 0, "wires_outer_layers": [{"atoms": 12, "spacing_from_the_partners_first_layer_A": 2.18}], "pairs_across_the_interface": {"Rh-C": {"shortest_A": 2.6, "within_2.62_A": {"pairs_per_nm2": 4.0, "mean_A": 2.6}}, "Rh-Si": {"shortest_A": 2.37, "within_3.04_A": {"pairs_per_nm2": 24.0, "mean_A": 2.56}}}, "work_of_separation_J_m2": 4.39, "work_of_parting_one_layer_within_the_wire_J_m2": 3.78, "found_by": "learned potentials' searches over translations and the number of the wire's atoms, with the lowest forms relaxed in r²SCAN. The orientation and termination were chosen, and the interface was kept sharp."}, "in_the_perfect_crystal": [{"defect": "F on a site", "searched": {"PET-MAD": {"starts": 5, "forms": 1}, "r²SCAN": {"forms": 1}}, "forms": [{"form": "A", "F": {"neighbours_A": {"Rh": [2.3, 2.32, 2.32]}, "next_atom_beyond_those_A": 2.74, "Voronoi_volume_A3": 13.7, "from_the_nearest_Rh_site_A": 0.54, "Bader_charge_e": -0.68}, "over_the_lowest_form_eV": {"r²SCAN": 0.0}}], "lowest_form_over_the_lowest_state_of_F_here_eV": {"r²SCAN": 0.0, "PBEsol": 0.0, "RPBE": 0.0}}, {"defect": "F in place of Rh, with one Rh vacancy", "searched": {"PET-MAD": {"starts": 24, "forms": 8, "paths": 136}, "r²SCAN": {"forms": 1, "paths": 1}}, "forms": [{"form": "A", "F": {"neighbours_A": {"Rh": [2.29, 2.3, 2.31, 2.32]}, "next_atom_beyond_those_A": 3.01, "Voronoi_volume_A3": 16.3, "from_the_nearest_Rh_site_A": 1.34, "Bader_charge_e": -0.68}, "emptiest_Rh_site_before_it_was_emptied": {"neighbours_A": {"Rh": [2.69, 2.69, 2.69, 2.69, 2.69, 2.69, 2.69, 2.69, 2.69, 2.69, 2.69, 2.69]}, "next_atom_beyond_those_A": 3.8, "Voronoi_volume_A3": 13.7}, "nearest_atom_to_that_site_now_A": 1.34, "F_to_that_A": 1.34, "over_the_lowest_form_eV": {"r²SCAN": 0.0}}], "lowest_form_over_the_lowest_state_of_F_here_eV": {"r²SCAN": 0.72, "PBEsol": 0.96, "RPBE": 0.68}, "main_hops": [{"hop": 1, "between_forms": ["A", "A"], "atoms_that_move_A": [["Rh", 2.65], ["F", 1.34]], "F_at_the_top": {"neighbours_A": {"Rh": [2.11, 2.43, 2.5, 2.51, 2.57, 2.66, 2.73, 2.77, 2.79]}, "next_atom_beyond_those_A": 2.96, "Voronoi_volume_A3": 12.9, "Bader_charge_e": -0.69}, "top_over_its_two_ends_eV": {"r²SCAN": [1.91, 1.91]}, "top_over_the_lowest_form_eV": {"r²SCAN": 1.91}}], "lowest_route_in_any_direction": {"hops_in_a_repeat": 2, "repeat_A": 2.69, "highest_hop": 1, "migration_barrier_eV": {"r²SCAN": 1.91, "PBEsol": 2.0, "RPBE": 1.81}}}, {"defect": "F as an interstitial", "searched": {"PET-MAD": {"starts": 23, "forms": 2, "paths": 8}, "r²SCAN": {"forms": 2, "paths": 1}}, "forms": [{"form": "A", "F": {"neighbours_A": {"Rh": [1.99, 1.99, 1.99, 1.99]}, "next_atom_beyond_those_A": 3.15, "Voronoi_volume_A3": 11.0, "Bader_charge_e": -0.65}, "over_the_lowest_form_eV": {"r²SCAN": 0.0}}, {"form": "B", "F": {"neighbours_A": {"Rh": [2.13, 2.14, 2.14, 2.16, 2.16, 2.17]}, "next_atom_beyond_those_A": 3.24, "Voronoi_volume_A3": 9.9, "Bader_charge_e": -0.7}, "over_the_lowest_form_eV": {"r²SCAN": 1.04}}], "lowest_form_over_the_lowest_state_of_F_here_eV": {"r²SCAN": 1.42, "PBEsol": 1.62, "RPBE": 1.52}, "main_hops": [{"hop": 1, "between_forms": ["A", "B"], "atoms_that_move_A": [["F", 1.67]], "F_at_the_top": {"neighbours_A": {"Rh": [2.13, 2.14, 2.14, 2.16, 2.16, 2.17]}, "next_atom_beyond_those_A": 3.24, "Voronoi_volume_A3": 9.9, "Bader_charge_e": -0.7}, "top": "Its higher end, as no barrier was found between the two.", "top_over_its_two_ends_eV": {"r²SCAN": [1.04, 0.0]}, "top_over_the_lowest_form_eV": {"r²SCAN": 1.04}}], "lowest_route_in_any_direction": {"hops_in_a_repeat": 2, "repeat_A": 2.69, "highest_hop": 1, "migration_barrier_eV": {"r²SCAN": 1.04, "PBEsol": 0.84, "RPBE": 0.8}}}], "at_the_interface": [{"defect": "F on a site", "searched": {"PET-MAD": {"starts": 20, "forms": 6}, "r²SCAN": {"forms": 1}}, "forms": [{"form": "A", "F": {"height_A": -0.34, "neighbours_A": {"Si": [1.64]}, "next_atom_beyond_those_A": 2.44, "Voronoi_volume_A3": 14.6, "from_the_nearest_Rh_site_A": 0.94, "Bader_charge_e": -0.91}, "over_the_lowest_form_eV": {"r²SCAN": 0.0}}], "lowest_form_over_the_lowest_state_of_F_here_eV": {"r²SCAN": 0.0, "PBEsol": 0.0, "RPBE": 0.0}}, {"defect": "F in place of Rh, with one Rh vacancy", "searched": {"PET-MAD": {"starts": 96, "forms": 60, "paths": 161}, "r²SCAN": {"forms": 9, "paths": 11, "further_tops_looked_at": 7}}, "forms": [{"form": "A", "F": {"height_A": -0.42, "neighbours_A": {"Si": [1.65]}, "next_atom_beyond_those_A": 2.46, "Voronoi_volume_A3": 17.4, "from_the_nearest_Rh_site_A": 1.18, "Bader_charge_e": -0.89}, "emptiest_Rh_site_before_it_was_emptied": {"height_A": -0.96, "neighbours_A": {"C": [2.6], "Rh": [2.67, 2.67, 2.67, 2.71, 2.71, 2.71, 2.79, 2.79, 2.79], "Si": [2.76, 2.76, 2.76]}, "next_atom_beyond_those_A": 3.9, "Voronoi_volume_A3": 14.1}, "nearest_atom_to_that_site_now_A": 1.82, "F_to_that_A": 1.82, "over_the_lowest_form_eV": {"r²SCAN": 0.0}}, {"form": "B", "F": {"height_A": -0.39, "neighbours_A": {"Si": [1.64]}, "next_atom_beyond_those_A": 2.3, "Voronoi_volume_A3": 17.0, "from_the_nearest_Rh_site_A": 1.06, "Bader_charge_e": -0.9}, "emptiest_Rh_site_before_it_was_emptied": {"height_A": -1.13, "neighbours_A": {"Si": [2.37], "Rh": [2.65, 2.67, 2.68, 2.68, 2.68, 2.69, 2.69, 2.69, 2.71]}, "next_atom_beyond_those_A": 3.26, "Voronoi_volume_A3": 14.1}, "nearest_atom_to_that_site_now_A": 2.26, "F_to_that_A": 2.26, "over_the_lowest_form_eV": {"r²SCAN": 0.66}}, {"form": "C", "F": {"height_A": -0.39, "neighbours_A": {"Si": [1.64]}, "next_atom_beyond_those_A": 2.5, "Voronoi_volume_A3": 15.1, "from_the_nearest_Rh_site_A": 0.89, "Bader_charge_e": -0.91}, "emptiest_Rh_site_before_it_was_emptied": {"height_A": -1.13, "neighbours_A": {"Si": [2.37], "Rh": [2.65, 2.67, 2.68, 2.68, 2.68, 2.69, 2.69, 2.69, 2.71]}, "next_atom_beyond_those_A": 3.26, "Voronoi_volume_A3": 14.1}, "nearest_atom_to_that_site_now_A": 2.39, "F_to_that_A": 2.95, "over_the_lowest_form_eV": {"r²SCAN": 1.11}}, {"form": "D", "F": {"height_A": -0.36, "neighbours_A": {"Si": [1.65]}, "next_atom_beyond_those_A": 2.43, "Voronoi_volume_A3": 14.6, "from_the_nearest_Rh_site_A": 0.93, "Bader_charge_e": -0.9}, "emptiest_Rh_site_before_it_was_emptied": {"height_A": -3.33, "neighbours_A": {"Rh": [2.66, 2.66, 2.66, 2.68, 2.68, 2.68, 2.69, 2.69, 2.69, 2.7, 2.7, 2.7]}, "next_atom_beyond_those_A": 3.77, "Voronoi_volume_A3": 13.6}, "nearest_atom_to_that_site_now_A": 2.58, "F_to_that_A": 3.36, "over_the_lowest_form_eV": {"r²SCAN": 1.34}}], "lowest_form_over_the_lowest_state_of_F_here_eV": {"r²SCAN": 0.28, "PBEsol": 0.46, "RPBE": 0.22}, "main_hops": [{"hop": 1, "between_forms": ["B", "C"], "atoms_that_move_A": [["F", 2.41]], "F_at_the_top": {"height_A": -0.83, "neighbours_A": {"Rh": [2.2, 2.37, 2.61], "Si": [2.42, 2.53], "C": [2.66]}, "next_atom_beyond_those_A": 3.04, "Voronoi_volume_A3": 16.0, "Bader_charge_e": -0.73}, "top_over_its_two_ends_eV": {"r²SCAN": [1.38, 0.93]}, "top_over_the_lowest_form_eV": {"r²SCAN": 2.04}}, {"hop": 2, "between_forms": ["one that isn't listed", "one that isn't listed"], "atoms_that_move_A": [["Rh", 2.68]], "Rh_at_the_top": {"height_A": -1.97, "neighbours_A": {"F": [2.28], "Rh": [2.51, 2.55, 2.58, 2.72, 2.78]}, "next_atom_beyond_those_A": 3.11, "Voronoi_volume_A3": 17.3, "Bader_charge_e": 0.14, "moment_muB": 0.41}, "top_over_the_lowest_form_eV": {"r²SCAN": 2.16}}, {"hop": 3, "between_forms": ["D", "B"], "atoms_that_move_A": [["Rh", 2.57]], "Rh_at_the_top": {"height_A": -2.02, "neighbours_A": {"F": [2.33], "Rh": [2.42, 2.51, 2.58, 2.72, 2.77]}, "next_atom_beyond_those_A": 3.05, "Voronoi_volume_A3": 17.1, "Bader_charge_e": 0.14}, "top_over_its_two_ends_eV": {"r²SCAN": [0.85, 1.53]}, "top_over_the_lowest_form_eV": {"r²SCAN": 2.18}}, {"hop": 4, "between_forms": ["D", "C"], "atoms_that_move_A": [["Rh", 2.57]], "Rh_at_the_top": {"height_A": -1.87, "neighbours_A": {"Rh": [2.4, 2.53, 2.61, 2.65, 2.73], "F": [2.54]}, "next_atom_beyond_those_A": 3.17, "Voronoi_volume_A3": 17.5, "Bader_charge_e": 0.12}, "top_over_its_two_ends_eV": {"r²SCAN": [0.95, 1.18]}, "top_over_the_lowest_form_eV": {"r²SCAN": 2.28}}], "lowest_route_along_[-101]": {"hops_in_a_repeat": 13, "repeat_A": {"[-101]": 5.37, "[1-21]": 0.0}, "highest_hop": 4, "migration_barrier_eV": {"r²SCAN": 2.28, "PBEsol": 2.36, "RPBE": 2.24}}, "lowest_route_along_[1-21]": {"hops_in_a_repeat": 13, "repeat_A": {"[-101]": 2.69, "[1-21]": 4.65}, "highest_hop": 4, "migration_barrier_eV": {"r²SCAN": 2.28, "PBEsol": 2.36, "RPBE": 2.24}}}, {"defect": "F as an interstitial", "searched": {"PET-MAD": {"starts": 80, "forms": 15, "paths": 45}, "r²SCAN": {"forms": 2, "paths": 5, "further_tops_looked_at": 3}}, "forms": [{"form": "A", "F": {"height_A": -0.01, "neighbours_A": {"Si": [1.63]}, "next_atom_beyond_those_A": 2.07, "Voronoi_volume_A3": 11.2, "Bader_charge_e": -0.88}, "over_the_lowest_form_eV": {"r²SCAN": 0.0}}, {"form": "B", "F": {"height_A": 0.25, "neighbours_A": {"Si": [1.61], "Rh": [1.88]}, "next_atom_beyond_those_A": 2.34, "Voronoi_volume_A3": 11.3, "Bader_charge_e": -0.87}, "over_the_lowest_form_eV": {"r²SCAN": 0.75}}], "lowest_form_over_the_lowest_state_of_F_here_eV": {"r²SCAN": 1.3, "PBEsol": 1.37, "RPBE": 1.33}, "main_hops": [{"hop": 1, "between_forms": ["B", "A"], "atoms_that_move_A": [["F", 1.29]], "F_at_the_top": {"height_A": 0.25, "neighbours_A": {"Si": [1.61], "Rh": [1.88]}, "next_atom_beyond_those_A": 2.34, "Voronoi_volume_A3": 11.3, "Bader_charge_e": -0.87}, "top": "Its higher end, as no barrier was found between the two.", "top_over_its_two_ends_eV": {"r²SCAN": [0.0, 0.75]}, "top_over_the_lowest_form_eV": {"r²SCAN": 0.75}}, {"hop": 2, "between_forms": ["A", "A"], "atoms_that_move_A": [["F", 2.8]], "F_at_the_top": {"height_A": 0.27, "neighbours_A": {"Si": [1.99, 2.04, 2.07], "Rh": [1.99]}, "next_atom_beyond_those_A": 2.33, "Voronoi_volume_A3": 9.5, "Bader_charge_e": -0.87}, "top_over_its_two_ends_eV": {"r²SCAN": [0.99, 0.99]}, "top_over_the_lowest_form_eV": {"r²SCAN": 0.99}}, {"hop": 3, "between_forms": ["A", "B"], "atoms_that_move_A": [["F", 2.73]], "F_at_the_top": {"height_A": 0.13, "neighbours_A": {"Si": [1.76, 2.28], "Rh": [2.06, 2.14], "C": [2.3]}, "next_atom_beyond_those_A": 2.42, "Voronoi_volume_A3": 9.7, "Bader_charge_e": -0.87}, "top_over_its_two_ends_eV": {"r²SCAN": [1.05, 0.29]}, "top_over_the_lowest_form_eV": {"r²SCAN": 1.05}}], "lowest_route_along_[-101]": {"hops_in_a_repeat": 3, "repeat_A": {"[-101]": 2.69, "[1-21]": 4.66}, "highest_hop": 3, "migration_barrier_eV": {"r²SCAN": 1.05, "PBEsol": 0.7, "RPBE": 0.88}}, "lowest_route_along_[1-21]": {"hops_in_a_repeat": 3, "repeat_A": {"[-101]": 2.69, "[1-21]": 4.66}, "highest_hop": 3, "migration_barrier_eV": {"r²SCAN": 1.05, "PBEsol": 0.7, "RPBE": 0.88}}}], "result": {"in the perfect crystal": {"carried_in_r²SCAN_by": "F as an interstitial", "activation_energy_eV": {"r²SCAN": 2.46, "PBEsol": 2.47, "RPBE": 2.32}}, "along [-101]": {"carried_in_r²SCAN_by": "F as an interstitial", "activation_energy_eV": {"r²SCAN": 2.34, "PBEsol": 2.07, "RPBE": 2.21}}, "along [1-21]": {"carried_in_r²SCAN_by": "F as an interstitial", "activation_energy_eV": {"r²SCAN": 2.34, "PBEsol": 2.07, "RPBE": 2.21}}, "segregation_energy_eV_negative_if_bound": {"r²SCAN": -2.29, "PBEsol": -2.11, "RPBE": -2.18}, "easiest_top_over_the_lowest_state_in_the_perfect_crystal_eV": {"r²SCAN": 0.05, "PBEsol": -0.04, "RPBE": 0.03}, "easiest_direction_less_the_perfect_crystal_eV": {"r²SCAN": -0.12, "PBEsol": -0.4, "RPBE": -0.11}, "agreement": "The methods agree on the sign. In r²SCAN, PBEsol and RPBE the activation energy is lower along the interface. They span 0.29 eV, or 72% of the largest.", "with_the_segregation_energy_counted": {"about": "That difference plus the segregation energy is the change in the activation energy of the flux of F, while it's dilute and in equilibrium with the perfect crystal. A strongly bound one soon fills its sites, and then gains less.", "easiest_direction_less_the_perfect_crystal_eV": {"r²SCAN": -2.41, "PBEsol": -2.51, "RPBE": -2.29}, "agreement": "The methods agree on the sign. In r²SCAN, PBEsol and RPBE that flux has a lower activation energy along the interface. They span 0.22 eV, or 9% of the largest."}, "log10_rates": {"about": "The common logarithm of (kT/h) exp(−E/kT), per second, with that activation energy as E. The prefactor is assumed, and entropies and correlation are left out, so it may be off by a few powers of ten.", "at_100_C": {"easiest direction": {"r²SCAN": -18.7, "PBEsol": -15.1, "RPBE": -17.0, "spread": 3.6}, "perfect crystal": {"r²SCAN": -20.3, "PBEsol": -20.5, "RPBE": -18.4, "spread": 2.1}}, "at_400_C": {"easiest direction": {"r²SCAN": -4.4, "PBEsol": -2.4, "RPBE": -3.4, "spread": 2.0}, "perfect crystal": {"r²SCAN": -5.3, "PBEsol": -5.3, "RPBE": -4.2, "spread": 1.1}}}}, "structures": {"of": "F as an interstitial, at the interface, relaxed in r²SCAN", "cell_A": [[8.0618, 4.6545, 0.0], [-8.0618, 4.6545, 0.0], [0.0, 0.0, 25.4217]], "interface_at_z_A": 12.71, "symbols": "Rh Rh Rh Rh Si Si Si C C C Rh Rh Rh Rh Si Si Si C C C Rh Rh Rh Rh Si Si Si C C C Rh Rh Rh Rh Rh Rh Rh Rh Rh Rh Rh Rh Rh Rh Rh Rh Rh Rh Rh Rh Rh Rh Rh Rh Si Si Si C C C Si Si Si C C C Si Si Si C C C Rh Rh Rh Rh Rh Rh Rh Rh Rh Rh Rh Rh Rh Rh Rh Rh Rh Rh Rh Rh Rh Rh Rh Rh Si Si Si C C C Si Si Si C C C Si Si Si C C C Rh Rh Rh Rh Rh Rh Rh Rh Rh Rh Rh Rh Rh Rh Rh Rh Rh Rh Rh Rh Rh Rh Rh Rh Si Si Si C C C Si Si Si C C C Si Si Si C C C F", "lowest_form_A": [[0.89, 4.65, 23.93], [2.23, 2.31, 23.86], [-0.44, 2.33, 23.86], [0.88, 0.01, 23.86], [2.69, 1.55, 21.38], [2.68, 4.65, 21.38], [-0.0, 3.11, 21.38], [3.58, 3.1, 22.02], [0.89, 1.55, 22.0], [0.89, 4.65, 21.87], [-1.8, 9.31, 23.93], [-0.46, 6.97, 23.86], [-3.12, 6.98, 23.86], [-1.8, 4.66, 23.86], [-0.0, 6.2, 21.38], [-0.01, 9.3, 21.38], [-2.69, 7.76, 21.38], [0.89, 7.76, 22.02], [-1.8, 6.2, 22.0], [-1.8, 9.31, 21.87], [3.58, 9.31, 23.93], [4.92, 6.97, 23.86], [2.25, 6.98, 23.86], [3.57, 4.66, 23.86], [5.37, 6.2, 21.38], [5.37, 9.3, 21.38], [2.68, 7.76, 21.38], [6.27, 7.76, 22.02], [3.58, 6.2, 22.0], [3.58, 9.31, 21.87], [2.26, 3.89, 0.64], [3.59, 1.58, 0.64], [0.9, 1.57, 0.58], [-0.45, 3.88, 0.64], [3.61, 3.13, 2.82], [4.95, 0.81, 2.8], [2.26, 0.8, 2.8], [0.92, 3.13, 2.8], [-0.4, 2.38, 4.97], [-1.76, 4.7, 4.99], [0.93, 4.7, 4.99], [2.27, 2.37, 4.99], [0.94, 1.6, 7.18], [-0.41, 3.95, 7.16], [2.28, 3.93, 7.15], [3.64, 1.6, 7.16], [2.3, 0.83, 9.36], [0.96, 3.17, 9.33], [3.64, 3.16, 9.3], [4.97, 0.84, 9.37], [0.81, 4.81, 11.38], [2.31, 2.26, 11.51], [-0.35, 2.46, 11.59], [-1.76, 4.74, 11.58], [2.63, 1.53, 13.81], [-2.67, 4.61, 13.79], [-0.07, 3.03, 13.86], [3.56, 3.03, 14.59], [0.86, 1.51, 14.51], [0.8, 4.62, 14.55], [0.82, 4.63, 16.42], [3.57, 3.04, 16.44], [0.87, 1.52, 16.38], [4.45, 1.49, 17.01], [-0.95, 4.62, 17.03], [1.76, 3.08, 17.01], [1.77, 3.09, 18.89], [4.46, 1.52, 18.89], [-0.92, 4.64, 18.9], [-2.7, 4.63, 19.5], [-0.03, 3.07, 19.49], [2.66, 1.54, 19.49], [-0.42, 8.55, 0.64], [0.9, 6.24, 0.64], [-1.78, 6.22, 0.58], [-3.14, 8.54, 0.64], [0.92, 7.79, 2.82], [2.26, 5.46, 2.8], [-0.43, 5.46, 2.8], [-1.77, 7.79, 2.8], [-3.11, 7.03, 4.98], [-4.44, 9.36, 4.98], [-1.75, 9.36, 4.99], [-0.42, 7.03, 4.99], [-1.76, 6.27, 7.18], [-3.08, 8.6, 7.16], [-0.41, 8.59, 7.17], [0.94, 6.27, 7.15], [-0.41, 5.52, 9.32], [-1.74, 7.84, 9.37], [0.95, 7.83, 9.34], [2.28, 5.5, 9.29], [-1.68, 9.4, 11.65], [-0.39, 7.06, 11.59], [-3.08, 7.1, 11.57], [-4.24, 9.48, 11.28], [-0.06, 6.2, 13.82], [-5.44, 9.24, 14.28], [-2.74, 7.68, 13.83], [0.86, 7.72, 14.5], [-1.83, 6.16, 14.52], [-1.83, 9.27, 14.37], [-1.82, 9.28, 16.32], [0.87, 7.73, 16.37], [-1.82, 6.17, 16.38], [1.76, 6.18, 17.0], [-3.6, 9.28, 16.99], [-0.93, 7.74, 16.97], [-0.92, 7.75, 18.87], [1.77, 6.19, 18.88], [-3.59, 9.29, 18.88], [-5.38, 9.29, 19.48], [-2.71, 7.73, 19.48], [-0.03, 6.2, 19.48], [4.95, 8.55, 0.64], [6.28, 6.24, 0.64], [3.59, 6.22, 0.58], [2.24, 8.54, 0.64], [6.29, 7.79, 2.82], [7.64, 5.46, 2.8], [4.95, 5.46, 2.8], [3.61, 7.79, 2.8], [2.27, 7.02, 4.99], [0.93, 9.35, 4.99], [3.62, 9.35, 4.99], [4.96, 7.03, 4.99], [3.64, 6.28, 7.16], [2.28, 8.6, 7.18], [4.97, 8.59, 7.17], [6.34, 6.28, 7.15], [5.04, 5.53, 9.3], [3.64, 7.84, 9.36], [6.33, 7.83, 9.34], [7.67, 5.5, 9.38], [3.66, 9.36, 11.64], [5.02, 7.06, 11.59], [2.32, 7.07, 11.53], [0.94, 9.36, 11.58], [5.31, 6.21, 13.8], [0.02, 9.27, 13.78], [2.62, 7.67, 13.79], [6.22, 7.72, 14.52], [3.54, 6.15, 14.52], [3.55, 9.25, 14.37], [3.56, 9.28, 16.33], [6.23, 7.73, 16.39], [3.56, 6.19, 16.41], [7.13, 6.17, 16.98], [1.78, 9.28, 16.98], [4.44, 7.74, 16.99], [4.45, 7.75, 18.88], [7.14, 6.18, 18.87], [1.78, 9.29, 18.87], [-0.0, 9.29, 19.48], [2.66, 7.73, 19.49], [5.35, 6.2, 19.48], [2.43, 4.24, 12.7]], "top_of_the_easiest_route_A": [[0.89, 4.65, 23.93], [2.23, 2.31, 23.86], [-0.44, 2.33, 23.86], [0.88, 0.01, 23.86], [2.69, 1.55, 21.38], [2.68, 4.65, 21.38], [-0.0, 3.11, 21.38], [3.58, 3.1, 22.02], [0.89, 1.55, 22.0], [0.89, 4.65, 21.87], [-1.8, 9.31, 23.93], [-0.46, 6.97, 23.86], [-3.12, 6.98, 23.86], [-1.8, 4.66, 23.86], [0.0, 6.2, 21.38], [-0.01, 9.3, 21.38], [-2.69, 7.76, 21.38], [0.89, 7.76, 22.02], [-1.8, 6.2, 22.0], [-1.8, 9.31, 21.87], [3.58, 9.31, 23.93], [4.92, 6.97, 23.86], [2.25, 6.98, 23.86], [3.57, 4.66, 23.86], [5.37, 6.2, 21.38], [5.37, 9.3, 21.38], [2.68, 7.76, 21.38], [6.27, 7.76, 22.02], [3.58, 6.2, 22.0], [3.58, 9.31, 21.87], [2.26, 3.88, 0.65], [3.58, 1.56, 0.64], [0.9, 1.55, 0.58], [-0.45, 3.87, 0.64], [3.6, 3.1, 2.83], [4.94, 0.78, 2.8], [2.26, 0.78, 2.8], [0.91, 3.1, 2.8], [-0.42, 2.32, 5.0], [-1.76, 4.66, 4.99], [0.92, 4.66, 5.0], [2.26, 2.33, 5.0], [0.93, 1.54, 7.18], [-0.42, 3.89, 7.16], [2.27, 3.87, 7.17], [3.63, 1.56, 7.18], [2.29, 0.79, 9.37], [0.92, 3.09, 9.32], [3.63, 3.1, 9.34], [4.97, 0.77, 9.38], [0.89, 4.54, 11.35], [2.3, 2.33, 11.57], [-0.38, 2.33, 11.58], [-1.75, 4.66, 11.6], [2.62, 1.6, 13.8], [-2.66, 4.66, 13.8], [-0.06, 3.05, 13.84], [3.55, 3.11, 14.52], [0.87, 1.54, 14.51], [0.8, 4.6, 14.54], [0.84, 4.63, 16.4], [3.56, 3.1, 16.4], [0.88, 1.54, 16.38], [4.45, 1.55, 16.99], [-0.93, 4.65, 17.02], [1.76, 3.1, 17.0], [1.77, 3.1, 18.88], [4.46, 1.54, 18.88], [-0.92, 4.65, 18.89], [-2.69, 4.66, 19.49], [-0.02, 3.09, 19.48], [2.67, 1.56, 19.49], [-0.43, 8.53, 0.64], [0.9, 6.22, 0.65], [-1.79, 6.21, 0.58], [-3.14, 8.52, 0.64], [0.91, 7.76, 2.83], [2.26, 5.43, 2.8], [-0.43, 5.43, 2.8], [-1.78, 7.76, 2.8], [-3.11, 6.98, 4.99], [-4.45, 9.31, 5.0], [-1.77, 9.31, 5.0], [-0.42, 6.99, 4.99], [-1.77, 6.22, 7.19], [-3.1, 8.55, 7.18], [-0.42, 8.53, 7.18], [0.94, 6.21, 7.17], [-0.42, 5.45, 9.32], [-1.75, 7.78, 9.38], [0.92, 7.77, 9.34], [2.3, 5.43, 9.35], [-1.72, 9.31, 11.69], [-0.38, 6.93, 11.58], [-3.06, 7.0, 11.58], [-4.36, 9.24, 11.48], [-0.1, 6.21, 13.88], [-5.41, 9.32, 14.04], [-2.74, 7.72, 13.81], [0.88, 7.74, 14.48], [-1.85, 6.21, 14.54], [-1.81, 9.3, 14.36], [-1.81, 9.31, 16.32], [0.88, 7.75, 16.37], [-1.82, 6.2, 16.4], [1.76, 6.19, 16.99], [-3.59, 9.31, 16.98], [-0.92, 7.77, 16.97], [-0.91, 7.76, 18.86], [1.77, 6.2, 18.88], [-3.59, 9.31, 18.87], [-5.37, 9.3, 19.48], [-2.71, 7.75, 19.48], [-0.02, 6.22, 19.48], [4.95, 8.53, 0.64], [6.27, 6.22, 0.64], [3.59, 6.21, 0.59], [2.24, 8.52, 0.65], [6.29, 7.76, 2.83], [7.63, 5.43, 2.8], [4.94, 5.43, 2.8], [3.6, 7.76, 2.8], [2.27, 6.98, 5.0], [0.92, 9.3, 4.99], [3.61, 9.31, 4.99], [4.96, 6.99, 5.0], [3.63, 6.22, 7.19], [2.27, 8.55, 7.18], [4.96, 8.54, 7.17], [6.31, 6.21, 7.19], [4.99, 5.44, 9.36], [3.63, 7.8, 9.36], [6.31, 7.76, 9.36], [7.65, 5.42, 9.39], [3.68, 9.35, 11.64], [5.0, 6.95, 11.58], [2.39, 7.13, 11.45], [0.93, 9.32, 11.57], [5.33, 6.25, 13.81], [0.03, 9.3, 13.79], [2.67, 7.77, 13.83], [6.23, 7.76, 14.51], [3.58, 6.22, 14.54], [3.57, 9.34, 14.39], [3.56, 9.32, 16.34], [6.24, 7.76, 16.38], [3.57, 6.22, 16.4], [7.14, 6.2, 16.97], [1.78, 9.3, 16.98], [4.45, 7.78, 16.99], [4.46, 7.77, 18.88], [7.15, 6.2, 18.87], [1.78, 9.3, 18.87], [0.0, 9.31, 19.48], [2.67, 7.74, 19.48], [5.36, 6.22, 19.48], [1.88, 5.71, 12.84]]}, "run_times": ["search for forms and paths on the learned potential PET-MAD, 26 runs (107 to 157 atoms): 2 to 856 s each on 8 vCPUs (AMD EPYC, Intel Xeon).", "search for forms and paths on the learned potential PET-MAD, 2 runs (155 to 157 atoms): 1,240 to 2,270 s each on 16 vCPUs (AMD EPYC, Intel Xeon).", "r²SCAN relaxations of forms, paths and saddles in the DFT code, 38 runs (155 to 157 atoms): 100 to 2,944 s each on 16 vCPUs (AMD EPYC, AMD EPYC 9755, Intel Xeon, Intel Xeon 6975P-C).", "r²SCAN single point, with a search for lower electronic states, in the DFT code, 19 runs (107 to 157 atoms): 44 to 92 s each on one H100.", "PBEsol stresses of the perfect crystal, for its lattice, in the DFT code (1 atoms): 6 s on 16 vCPUs (AMD EPYC).", "PBEsol single point, with a search for lower electronic states, in the DFT code, 12 runs (107 to 157 atoms): 22 to 57 s each on one H100.", "RPBE stresses of the perfect crystal, for its lattice, in the DFT code (1 atoms): 5 s on 16 vCPUs (AMD EPYC).", "RPBE single point, with a search for lower electronic states, in the DFT code, 12 runs (107 to 157 atoms): 24 to 46 s each on one H100.", "r²SCAN single point, with a search for lower electronic states, in the DFT code, 2 runs (108 to 156 atoms): 765 to 1,530 s each on 16 vCPUs (Intel Xeon, Intel Xeon 6975P-C).", "PBEsol single point, with a search for lower electronic states, in the DFT code (156 atoms): 417 s on 16 vCPUs (Intel Xeon).", "RPBE single point, with a search for lower electronic states, in the DFT code (156 atoms): 533 s on 16 vCPUs (Intel Xeon).", "r²SCAN relaxations of forms, paths and saddles in the DFT code, 6 runs (107 to 109 atoms): 191 to 1,202 s each on 8 vCPUs (AMD EPYC, Intel Xeon)."]}